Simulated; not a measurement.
{"material": "P6₃/m AcCl₃(11-20) on P-4m2 CdZnTe₂(100) [zincblende (110)]", "family": "junctions of semiconductors and insulators", "design": {"substrate": "CdZnTe2", "film": "AcCl3", "fit": 1}, "method": "One abrupt interface between two stoichiometric slabs in vacuum, at 0 K, with the film strained to the substrate. Indices are on the axes of each space group's standard setting. Each crystal was relaxed beforehand in r²SCAN+rVV10 in VASP. The learned potential PET-MAD ranked its faces and endings, and with D3 chose the arrangement, and but for magnetic metals and some other magnets set the film's thinning and inner displacements and each slab's far face, which DFT holds as they are. r²SCAN+rVV10 in our DFT code (PAW, 480 eV, dipole correction) relaxed up to 6 Å on each side of the interface, and the same atoms of each slab alone, for up to three pairs of endings. The values are those of the pair with the highest work of separation less the cost of its two cuts, which is the potential's less what the bare slabs gain in DFT. Band edges are those of the unstrained bulk crystals in HSE06, plus any spin–orbit shift from r²SCAN in VASP, lined up by the atoms' potentials in each slab's middle, and followed to the interface along any field there.", "check_against_measurements": {"summary": "The valence offsets were compared with published measurements on 103 pairs, whatever face was measured, and the conduction offsets on 40, many of them derived from measured gaps. They were 0.91 and 0.93 eV off (root mean square). Half of the valence offsets were within 0.38 eV, but 19 missed by over 1 eV, and the worst by 3.9 eV. Sorted afterwards, those with a face that is said to be made neutral by a partly filled plane, or with a warning of a field, did no better than predicting no change, and those with a gap of over 6 eV were about 1.2 eV off. The work and the dipole are unchecked. About a fifth of the library was added after this comparison: most of its magnets, ordered alloys and semimetals, every crystal of over 24 atoms, and those with Pr, Nd or a noble gas.", "properties": {"valence offset": {"bar": "missed, with a mean error in a change of 0.92 eV, against a bar of 0.35 and 1.76 for predicting no change", "least_change_taken_as_resolved": "0.95 eV"}, "conduction offset": {"bar": "missed, with a mean error in a change of 0.70 eV, against a bar of 0.35 and 1.42 for predicting no change", "least_change_taken_as_resolved": "0.95 eV"}}}, "warnings": ["Under this face, CdZnTe₂'s ordered cell has planes with unlike shares of Cd and Zn, where a random alloy's are alike. So its bare levels and the values belong to this ordering and ending, and needn't be the alloy's.", "CdZnTe₂ is a small ordered cell, which stands for a crystal whose mixed atoms are usually disordered. Its gap and band edges may differ from a random one's by a few tenths of an eV.", "Nothing tests how far the two crystals would react in time, or whether this interface could be grown. Other faces, endings or oxygen contents can give very different values."], "caution": "Some of these results are doubtful; see the notes after them.", "substrate": {"formula": "CdZnTe2", "space_group": "P-4m2", "lattice_lengths_A": [4.431, 4.431, 6.381], "face": "(100)", "cells_in_the_ending": 1, "outer_planes_before_relaxing": "CdTe, ZnTe at 2.2 Å", "on_the_relaxed_bare_face": "each element's outermost atom lies at a depth of 0.0 Å for Te, 0.7 Å for Cd and 2.3 Å for Zn", "hse06_gap_eV": 1.53, "r2scan_rvv10_gap_without_spin_orbit_coupling_eV": 1.36, "spin_orbit_coupling_included": true, "bare_ionisation_energy_eV": 5.32, "bare_electron_affinity_eV": 3.79}, "film": {"formula": "AcCl3", "space_group": "P6_3/m", "lattice_lengths_A": [7.61, 7.61, 4.552], "face": "(11-20)", "cells_in_the_ending": 1, "outer_planes_before_relaxing": "Cl, Cl at 0.8 Å, Cl at 1.2 Å, Ac₂ at 2.0 Å (the cut goes through a plane of Cl₂, and leaves it partly filled, with Cl)", "on_the_relaxed_bare_face": "each element's outermost atom lies at a depth of 0.0 Å for Cl and 1.9 Å for Ac", "note": "The lattice lengths are the unstrained crystal's, and the bare levels the strained film's.", "hse06_gap_eV": 6.28, "r2scan_rvv10_gap_without_spin_orbit_coupling_eV": 5.55, "spin_orbit_coupling_included": true, "bare_ionisation_energy_eV": 8.63, "bare_electron_affinity_eV": 2.35}, "fit": "1 cell of AcCl₃(11-20) on 2 of CdZnTe₂(100), with [0001] along [010], in 56.5 Å² and 80 atoms; the film is strained by −2.7% and −3.2% in the plane and +3.1% along its normal", "values": {"valence_offset_eV": -3.33, "conduction_offset_eV": 1.42, "work_of_separation_J_per_m2": 0.24, "shortest_distance_across_A": 3.1, "interface_dipole_eV": -0.02, "alignment": "straddling (type I), with the lower conduction edge in CdZnTe₂ and the higher valence edge in CdZnTe₂"}, "standard_errors": {"work_of_separation_J_per_m2": 0.02, "valence_offset_eV": 0.03, "conduction_offset_eV": 0.03, "interface_dipole_eV": 0.02, "shortest_distance_across_A": 0.27}, "definitions": {"valence_offset_eV": "The film's valence edge less the substrate's.", "conduction_offset_eV": "The film's conduction edge less the substrate's.", "work_of_separation_J_per_m2": "The energy to part the interface into two relaxed slabs, with the film still strained.", "shortest_distance_across_A": "The shortest distance between an atom of the substrate and one of the film.", "interface_dipole_eV": "How far joining raises the film's levels against the substrate's, from where a common vacuum level puts them.", "standard_errors": "Rough allowances for tied endings, a field in a slab, charge in r²SCAN's bands or a semimetal's gap on the k-mesh. They aren't statistical, and leave out the method's own error."}, "search": ["the learned potential PET-MAD, with D3's dispersion, relaxed 32 placings of 2 pairs of endings, and has a work of separation of 0.32 J/m² for this one", "CdZnTe₂ ends, before relaxing and in one cell of its face, in CdTe, ZnTe at 2.2 Å", "AcCl₃ ends, before relaxing and in one cell of its face, in Cl, Cl at 0.8 Å, Cl at 1.2 Å, Ac₂ at 2.0 Å (the cut goes through a plane of Cl₂, and leaves it partly filled, with Cl)", "CdZnTe₂'s indices are on its ordered cell's axes, and its (100) is the (110) face of its parent zincblende"], "other_endings": ["in the same DFT with CdZnTe₂ ending in ZnTe, CdTe at 2.2 Å, which ranks 0.03 J/m² behind: valence offset −3.26 eV, conduction offset +1.49 eV, dipole −0.05 eV and work of separation 0.21 J/m², with a bare ionisation energy of 5.42 eV for CdZnTe₂ and Cl–Zn nearest across (its joined cell's furthest atom, of Zn, moved 0.78 Å)", "another pair of endings ties with the first, in this ranking or in the potential's alone, so its values could have come first"], "bonding": "shortest distance across 3.10 Å (Cl–Cd, the film's atom first); contacts within 1.17 times their covalent radii and 0.7 Å of both atoms' shortest: Ac–Te 1.8 per nm² at 3.63 Å", "structure": {"cell_A": [[4.431, 0.0, 0.0], [0.0, 12.761, 0.0], [0.0, 0.0, 56.0]], "symbols": "Zn Te Cd Te Zn Te Cd Te Zn Te Cd Te Zn Te Cd Te Zn Te Cd Te Zn Te Cd Te Zn Te Cd Te Zn Te Cd Te Zn Te Cd Te Zn Te Cd Te Cl Cl Cl Ac Ac Cl Cl Cl Cl Cl Cl Ac Ac Cl Cl Cl Cl Cl Cl Ac Ac Cl Cl Cl Cl Cl Cl Ac Ac Cl Cl Cl Cl Cl Cl Ac Ac Cl Cl Cl", "substrate_atoms": 40, "positions_from_the_learned_potential_A": [[2.21, 2.78, 8.24], [4.43, 1.64, 7.45], [0.0, 0.09, 9.79], [2.21, 4.72, 9.96], [2.22, 3.19, 12.12], [0.0, 1.73, 12.12], [0.0, 0.0, 14.33], [2.22, 4.65, 14.33], [2.22, 3.19, 16.55], [0.0, 1.73, 16.55], [0.0, 0.0, 18.76], [2.22, 4.65, 18.76], [2.22, 3.19, 20.98], [0.0, 1.73, 20.98], [0.0, 0.1, 23.26], [2.23, 4.57, 23.24], [2.22, 3.35, 25.66], [0.0, 1.83, 25.53], [0.01, 12.29, 27.03], [2.23, 4.76, 27.88], [2.21, 9.16, 8.24], [4.43, 8.03, 7.45], [0.0, 6.47, 9.79], [2.21, 11.1, 9.96], [2.22, 9.57, 12.12], [0.0, 8.11, 12.12], [0.0, 6.38, 14.33], [2.22, 11.03, 14.33], [2.22, 9.57, 16.55], [0.0, 8.11, 16.55], [0.0, 6.38, 18.76], [2.22, 11.03, 18.76], [2.22, 9.57, 20.98], [0.0, 8.11, 20.98], [0.01, 6.26, 23.09], [2.22, 11.11, 23.14], [2.22, 9.45, 25.17], [0.01, 8.04, 25.24], [0.01, 6.32, 27.41], [2.23, 10.69, 27.45], [0.01, 9.9, 48.55], [2.23, 12.69, 47.89], [2.23, 3.24, 47.54], [0.01, 1.53, 46.55], [2.22, 9.97, 46.59], [0.02, 8.05, 45.81], [0.02, 11.54, 45.34], [0.02, 3.9, 44.76], [2.23, 1.15, 44.54], [2.23, 6.32, 43.98], [2.23, 9.78, 43.54], [0.01, 7.92, 42.76], [2.23, 3.56, 42.75], [0.01, 1.71, 41.92], [0.01, 5.16, 41.54], [0.01, 10.29, 40.88], [2.23, 7.58, 40.71], [2.23, 12.7, 40.05], [2.23, 3.38, 39.68], [0.01, 1.54, 38.84], [2.23, 9.94, 38.83], [0.01, 8.09, 37.99], [0.01, 11.54, 37.61], [0.01, 3.91, 36.95], [2.23, 1.2, 36.79], [2.23, 6.32, 36.13], [2.23, 9.76, 35.76], [0.01, 7.92, 34.91], [2.23, 3.56, 34.9], [0.02, 1.69, 34.22], [0.01, 5.15, 33.69], [0.02, 10.18, 33.01], [2.23, 7.54, 32.86], [2.23, 12.66, 32.44], [2.23, 3.44, 31.88], [0.0, 1.52, 31.21], [2.23, 9.86, 30.94], [0.02, 8.14, 29.84], [0.01, 11.61, 30.04], [2.22, 1.35, 29.25]], "relaxed_positions_A": [[2.21, 2.78, 8.24], [4.43, 1.64, 7.45], [0.0, 0.09, 9.79], [2.21, 4.72, 9.96], [2.22, 3.19, 12.12], [0.0, 1.73, 12.12], [0.0, 0.0, 14.33], [2.22, 4.65, 14.33], [2.22, 3.19, 16.55], [0.0, 1.73, 16.55], [0.0, 0.0, 18.76], [2.22, 4.65, 18.76], [2.22, 3.19, 20.98], [0.0, 1.73, 20.98], [0.0, 0.12, 23.27], [2.22, 4.56, 23.25], [2.22, 3.35, 25.68], [0.0, 1.82, 25.55], [0.01, 12.25, 27.02], [2.22, 4.77, 27.88], [2.21, 9.16, 8.24], [4.43, 8.03, 7.45], [0.0, 6.47, 9.79], [2.21, 11.1, 9.96], [2.22, 9.57, 12.12], [0.0, 8.11, 12.12], [0.0, 6.38, 14.33], [2.22, 11.03, 14.33], [2.22, 9.57, 16.55], [0.0, 8.11, 16.55], [0.0, 6.38, 18.76], [2.22, 11.03, 18.76], [2.22, 9.57, 20.98], [0.0, 8.11, 20.98], [0.0, 6.25, 23.08], [2.22, 11.13, 23.13], [2.22, 9.46, 25.16], [0.0, 8.05, 25.22], [0.01, 6.31, 27.36], [2.22, 10.67, 27.45], [0.01, 9.92, 48.67], [2.23, 12.7, 48.01], [2.23, 3.25, 47.66], [0.01, 1.54, 46.67], [2.22, 9.99, 46.71], [0.01, 8.06, 45.93], [0.02, 11.55, 45.46], [0.01, 3.92, 44.88], [2.23, 1.17, 44.66], [2.23, 6.33, 44.09], [2.23, 9.79, 43.66], [0.01, 7.94, 42.88], [2.22, 3.57, 42.87], [0.01, 1.73, 42.03], [0.01, 5.17, 41.66], [0.01, 10.3, 40.99], [2.23, 7.6, 40.83], [2.23, 12.72, 40.17], [2.23, 3.4, 39.8], [0.01, 1.55, 38.96], [2.22, 9.96, 38.95], [0.01, 8.11, 38.11], [0.01, 11.55, 37.73], [0.01, 3.92, 37.07], [2.23, 1.22, 36.91], [2.23, 6.34, 36.24], [2.23, 9.78, 35.87], [0.01, 7.94, 35.03], [2.22, 3.57, 35.02], [0.01, 1.73, 34.23], [0.01, 5.19, 33.84], [0.01, 10.14, 33.05], [2.23, 7.57, 32.96], [2.22, 12.64, 32.39], [2.22, 3.44, 31.97], [0.01, 1.53, 31.21], [2.23, 9.83, 30.99], [0.01, 8.13, 29.91], [0.01, 11.61, 30.06], [2.22, 1.39, 29.24]], "largest_force_eV_per_A": 0.048}, "notes_on_the_results": {"warnings": ["AcCl₃'s bare levels, and so the dipole, are those of its partly filled plane, and may be far from a real surface's. So may the line-up, where the crystals hardly bond."]}, "run_times": ["structure search with the learned potential PET-MAD and D3 (80 atoms): 170 s on 16 vCPUs (AMD EPYC).", "r²SCAN+rVV10 potentials and edges of a bulk crystal in our DFT code (4 atoms): 5 s on 16 vCPUs (AMD EPYC).", "HSE06 band edges of a bulk crystal in our DFT code (4 atoms): 8 s on 16 vCPUs (AMD EPYC).", "r²SCAN+rVV10 potentials and edges of a bulk crystal in our DFT code (8 atoms): 9 s on 16 vCPUs (Intel Xeon).", "HSE06 band edges of a bulk crystal in our DFT code (8 atoms): 82 s on 16 vCPUs (AMD EPYC).", "r²SCAN+rVV10 relaxation of a slab in our DFT code, 3 runs (40 to 80 atoms): 232 to 1,829 s each on 16 vCPUs (Intel Xeon).", "r²SCAN+rVV10 single point of a slab in our DFT code, 3 runs (40 to 80 atoms): 99 to 909 s each on 16 vCPUs (Intel Xeon).", "r²SCAN+rVV10 relaxation of a slab in our DFT code, 2 runs (40 atoms): 43 to 49 s each on 16 vCPUs (Intel Xeon).", "r²SCAN+rVV10 single point of a slab in our DFT code, 2 runs (40 atoms): 40 to 92 s each on 16 vCPUs (Intel Xeon)."]}